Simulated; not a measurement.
{"material": "Fdd2 Ba₃P₄(100) on Pnma SrIn₂O₄(100)", "family": "junctions of semiconductors and insulators", "design": {"substrate": "SrIn2O4", "film": "Ba3P4", "fit": 1}, "method": "One abrupt interface between two stoichiometric slabs in vacuum, at 0 K, with the film strained to the substrate. Indices are on the axes of each space group's standard setting. Each crystal was relaxed beforehand in r²SCAN+rVV10 in VASP. The learned potential PET-MAD ranked its faces and endings, and with D3 chose the arrangement, and but for magnetic metals and some other magnets set the film's thinning and inner displacements and each slab's far face, which DFT holds as they are. r²SCAN+rVV10 in our DFT code (PAW, 480 eV, dipole correction) relaxed up to 6 Å on each side of the interface, and the same atoms of each slab alone, for up to three pairs of endings. The values are those of the pair with the highest work of separation less the cost of its two cuts, which is the potential's less what the bare slabs gain in DFT. A further search with PET-MAD and D3 then tried the pairs of endings for which the first had kept no abrupt placing, and kept the lowest abrupt one or, failing that, the lowest that reacts. Its best pair of endings was relaxed in the same way, with its next if that was within 0.5 J/m², unless the potential put them over 1.5 J/m² behind the first search's best. They're ranked against single points of the first search's leading pair on that build, whose relaxed bare film they use where they share it. In that ranking the cuts' costs are from the bare slabs' DFT energies. Any lead of under 0.4 J/m² then counts as a tie, as does one against a further pair that rests on the cost of a slab whose two faces are unlike. Band edges are those of the unstrained bulk crystals in HSE06, plus any spin–orbit shift, lined up by the atoms' potentials in each slab's middle, and followed to the interface along any field there. The spin–orbit shifts of SrIn₂O₄ and Ba₃P₄ are from r²SCAN in VASP.", "check_against_measurements": {"summary": "The valence offsets were compared with published measurements on 103 pairs, whatever face was measured, and the conduction offsets on 40, many of them derived from measured gaps. They were 0.91 and 0.93 eV off (root mean square). Half of the valence offsets were within 0.38 eV, but 19 missed by over 1 eV, and the worst by 3.9 eV. Sorted afterwards, those with a face that is said to be made neutral by a partly filled plane, or with a warning of a field, did no better than predicting no change, and those with a gap of over 6 eV were about 1.2 eV off. The work and the dipole are unchecked. About a fifth of the library was added after this comparison: most of its magnets, ordered alloys and semimetals, every crystal of over 24 atoms, and those with Pr, Nd or a noble gas.", "properties": {"valence offset": {"bar": "missed, with a mean error in a change of 0.92 eV, against a bar of 0.35 and 1.76 for predicting no change", "least_change_taken_as_resolved": "0.95 eV"}, "conduction offset": {"bar": "missed, with a mean error in a change of 0.70 eV, against a bar of 0.35 and 1.42 for predicting no change", "least_change_taken_as_resolved": "0.95 eV"}}}, "known_limit": "Our DFT code often warns that a k-mesh, which is shifted off Γ, lacks the crystal's symmetry. For 107 bulk crystals with that warning, the HSE06 gaps were within 0.1 eV of VASP's. Its effect on the slabs is untested.", "warnings": ["Only those faces of SrIn₂O₄ that have small cells were tried, so it may have one of lower energy.", "Nothing tests how far the two crystals would react in time, or whether this interface could be grown. Other faces, endings or oxygen contents can give very different values."], "caution": "Some of these results are doubtful; see the notes after them.", "substrate": {"formula": "SrIn2O4", "space_group": "Pnma", "lattice_lengths_A": [9.829, 3.275, 11.516], "face": "(100)", "cells_in_the_ending": 1, "outer_planes_before_relaxing": "O, In₂O at 0.4 Å, O at 1.0 Å, O at 1.4 Å", "on_the_relaxed_bare_face": "each element's outermost atom lies at a depth of 0.0 Å for O, 0.4 Å for In and 3.5 Å for Sr", "hse06_gap_eV": 3.48, "r2scan_rvv10_gap_without_spin_orbit_coupling_eV": 2.58, "spin_orbit_coupling_included": true, "bare_ionisation_energy_eV": 7.34, "bare_electron_affinity_eV": 3.86}, "film": {"formula": "Ba3P4", "space_group": "Fdd2", "lattice_lengths_A": [14.824, 18.217, 6.184], "face": "(100)", "cells_in_the_ending": 1, "outer_planes_before_relaxing": "P, P at 1.1 Å, Ba₃ at 2.3 Å (the cut goes through a plane of P₂, and leaves it partly filled, with P)", "on_the_relaxed_bare_face": "each element's outermost atom lies at a depth of 0.0 Å for P and 1.3 Å for Ba", "note": "The lattice lengths are the unstrained crystal's, and the bare levels the strained film's.", "hse06_gap_eV": 1.07, "r2scan_rvv10_gap_without_spin_orbit_coupling_eV": 0.64, "spin_orbit_coupling_included": true, "bare_ionisation_energy_eV": null, "bare_electron_affinity_eV": null}, "fit": "2 cells of Ba₃P₄(100) on 3 of SrIn₂O₄(100), with [01-1] along [010], in 113.1 Å² and 252 atoms; the film is strained by +4.2% and −3.6% in the plane and −0.1% along its normal", "values": {"valence_offset_eV": 2.69, "conduction_offset_eV": 0.28, "work_of_separation_J_per_m2": null, "shortest_distance_across_A": 1.65, "interface_dipole_eV": null, "alignment": "staggered (type II), with the lower conduction edge in SrIn₂O₄ and the higher valence edge in Ba₃P₄"}, "standard_errors": {"work_of_separation_J_per_m2": null, "valence_offset_eV": 0.09, "conduction_offset_eV": 0.09, "interface_dipole_eV": null, "shortest_distance_across_A": 0.04}, "definitions": {"valence_offset_eV": "The film's valence edge less the substrate's.", "conduction_offset_eV": "The film's conduction edge less the substrate's.", "work_of_separation_J_per_m2": "The energy to part the interface into two relaxed slabs, with the film still strained.", "shortest_distance_across_A": "The shortest distance between an atom of the substrate and one of the film.", "interface_dipole_eV": "How far joining raises the film's levels against the substrate's, from where a common vacuum level puts them.", "standard_errors": "Rough allowances for tied endings, a field in a slab, charge in r²SCAN's bands or a semimetal's gap on the k-mesh. They aren't statistical, and leave out the method's own error."}, "search": ["SrIn₂O₄ ends, before relaxing and in one cell of its face, in O, In₂O at 0.4 Å, O at 1.0 Å, O at 1.4 Å", "Ba₃P₄ ends, before relaxing and in one cell of its face, in P, P at 1.1 Å, Ba₃ at 2.3 Å (the cut goes through a plane of P₂, and leaves it partly filled, with P)"], "other_endings": null, "bonding": "shortest distance across 1.65 Å (P–O, the film's atom first); contacts within 1.17 times their covalent radii and 0.7 Å of both atoms' shortest: P–O 0.9 per nm² at 1.65 Å, P–In 2.7 per nm² at 2.50–2.87 Å, Ba–O 7.1 per nm² at 2.53–3.06 Å, Ba–In 0.9 per nm² at 4.11 Å", "structure": {"cell_A": [[-9.824, 0.0, 0.0], [-3.275, -11.516, 0.0], [0.0, 0.0, 56.0]], "symbols": "O Sr Sr O O In O In O O In O In O O Sr Sr O O In O In O O In O In O O Sr Sr O O In O In O O In O In O O Sr Sr O O In O In O O In O In O O Sr Sr O O In O In O O In O In O O Sr Sr O O In O In O O In O In O O Sr Sr O O In O In O O In O In O O Sr Sr O O In O In O O In O In O O Sr Sr O O In O In O O In O In O O Sr Sr O O In O In O O In O In O O Sr Sr O O In O In O O In O In O O Sr Sr O O In O In O O In O In O P P Ba Ba Ba P P P P Ba Ba Ba P P P P Ba Ba Ba P P P P Ba Ba Ba P P P P Ba Ba Ba P P P P Ba Ba Ba P P P P Ba Ba Ba P P P P Ba Ba Ba P P P P Ba Ba Ba P P P P Ba Ba Ba P P P P Ba Ba Ba P P P P Ba Ba Ba P P", "substrate_atoms": 168, "positions_from_the_learned_potential_A": [[-7.37, -3.68, 6.99], [-9.01, -2.12, 7.2], [-7.37, -7.63, 7.49], [-9.01, -9.46, 7.72], [-9.01, -6.11, 8.45], [-7.37, -4.55, 8.85], [-7.37, -0.88, 8.78], [-7.37, -10.27, 8.97], [-9.01, -3.3, 9.58], [-7.37, -8.28, 9.95], [-9.01, -1.3, 10.34], [-9.01, -10.69, 10.46], [-9.01, -6.99, 10.49], [-7.37, -5.53, 10.84], [-7.37, -1.89, 11.71], [-9.01, -4.0, 12.07], [-7.37, -9.76, 12.18], [-9.01, -7.68, 12.55], [-9.01, -11.28, 13.39], [-7.37, -1.22, 13.78], [-7.37, -4.9, 13.79], [-7.37, -7.04, 13.89], [-9.01, -2.5, 14.36], [-7.37, -9.01, 14.8], [-9.01, -4.48, 15.27], [-9.01, -6.62, 15.38], [-9.01, -10.29, 15.38], [-7.37, -0.24, 15.78], [-7.37, -3.83, 16.61], [-9.01, -1.76, 16.98], [-7.37, -7.52, 17.1], [-9.01, -9.59, 17.46], [-9.01, -6.0, 18.3], [-7.37, -4.53, 18.7], [-7.37, -0.86, 18.7], [-7.37, -10.24, 18.81], [-9.01, -3.25, 19.28], [-7.37, -8.26, 19.72], [-9.01, -1.28, 20.18], [-9.01, -10.66, 20.29], [-9.01, -6.98, 20.29], [-7.36, -5.51, 20.69], [-7.35, -1.98, 21.5], [-9.02, -4.0, 21.84], [-7.36, -9.76, 21.97], [-8.98, -7.66, 22.37], [-9.02, -11.34, 23.22], [-7.36, -1.32, 23.52], [-7.38, -4.83, 23.58], [-7.4, -6.98, 23.68], [-9.0, -2.54, 24.03], [-7.38, -8.97, 24.71], [-9.01, -4.4, 25.06], [-8.97, -6.57, 25.23], [-9.0, -10.26, 25.04], [-10.49, -11.09, 26.32], [-4.09, -3.68, 6.99], [-5.73, -2.12, 7.2], [-4.09, -7.63, 7.49], [-5.73, -9.46, 7.72], [-5.73, -6.11, 8.45], [-4.09, -4.55, 8.85], [-4.09, -0.88, 8.78], [-4.09, -10.27, 8.97], [-5.73, -3.3, 9.58], [-4.09, -8.28, 9.95], [-5.73, -1.3, 10.34], [-5.73, -10.69, 10.46], [-5.73, -6.99, 10.49], [-4.09, -5.53, 10.84], [-4.09, -1.89, 11.71], [-5.73, -4.0, 12.07], [-4.09, -9.76, 12.18], [-5.73, -7.68, 12.55], [-5.73, -11.28, 13.39], [-4.09, -1.22, 13.78], [-4.09, -4.9, 13.79], [-4.09, -7.04, 13.89], [-5.73, -2.5, 14.36], [-4.09, -9.01, 14.8], [-5.73, -4.48, 15.27], [-5.73, -6.62, 15.38], [-5.73, -10.29, 15.38], [-4.09, -0.24, 15.78], [-4.09, -3.83, 16.61], [-5.73, -1.76, 16.98], [-4.09, -7.52, 17.1], [-5.73, -9.59, 17.46], [-5.73, -6.0, 18.3], [-4.09, -4.53, 18.7], [-4.09, -0.86, 18.7], [-4.09, -10.24, 18.81], [-5.73, -3.25, 19.28], [-4.09, -8.26, 19.72], [-5.73, -1.28, 20.18], [-5.73, -10.66, 20.29], [-5.73, -6.98, 20.29], [-4.1, -5.51, 20.72], [-4.12, -1.93, 21.56], [-5.72, -4.03, 21.92], [-4.09, -9.78, 21.95], [-5.78, -7.66, 22.36], [-5.77, -11.31, 23.23], [-4.08, -1.24, 23.69], [-4.13, -4.9, 23.84], [-4.21, -7.09, 23.79], [-5.75, -2.38, 24.42], [-4.14, -9.13, 24.28], [-5.95, -4.47, 25.3], [-5.83, -6.66, 25.16], [-5.69, -10.28, 25.13], [-4.11, -0.03, 25.73], [-10.64, -3.68, 6.99], [-2.46, -2.12, 7.2], [-10.64, -7.63, 7.49], [-12.28, -9.46, 7.72], [-2.46, -6.11, 8.45], [-10.64, -4.55, 8.85], [-0.82, -0.88, 8.78], [-10.64, -10.27, 8.97], [-2.46, -3.3, 9.58], [-10.64, -8.28, 9.95], [-2.46, -1.3, 10.34], [-12.28, -10.69, 10.46], [-2.46, -6.99, 10.49], [-10.64, -5.53, 10.84], [-0.82, -1.89, 11.71], [-2.46, -4.0, 12.07], [-10.64, -9.76, 12.18], [-2.46, -7.68, 12.55], [-12.28, -11.28, 13.39], [-0.82, -1.22, 13.78], [-10.64, -4.9, 13.79], [-10.64, -7.04, 13.89], [-2.46, -2.5, 14.36], [-10.64, -9.01, 14.8], [-2.46, -4.48, 15.27], [-2.46, -6.62, 15.38], [-12.28, -10.29, 15.38], [-0.82, -0.24, 15.78], [-10.64, -3.83, 16.61], [-2.46, -1.76, 16.98], [-10.64, -7.52, 17.1], [-12.28, -9.59, 17.46], [-2.46, -6.0, 18.3], [-10.64, -4.53, 18.7], [-0.82, -0.86, 18.7], [-10.64, -10.24, 18.81], [-2.46, -3.25, 19.28], [-10.64, -8.26, 19.72], [-2.46, -1.28, 20.18], [-12.28, -10.66, 20.29], [-2.46, -6.98, 20.29], [-10.64, -5.51, 20.69], [-0.81, -1.87, 21.55], [-2.46, -4.0, 21.85], [-10.64, -9.73, 21.94], [-2.47, -7.56, 22.43], [-12.16, -11.34, 23.3], [-0.81, -1.22, 23.7], [-10.69, -4.97, 23.66], [-10.59, -7.08, 23.79], [-2.46, -2.54, 24.03], [-10.57, -9.09, 24.3], [-2.45, -4.42, 25.01], [-2.64, -6.84, 25.4], [-12.25, -10.19, 25.14], [-0.76, -0.11, 25.6], [-6.41, -3.7, 49.01], [-8.18, -3.26, 47.92], [-0.96, -2.47, 46.73], [-6.49, -0.67, 47.65], [-5.14, -4.14, 46.37], [-7.88, -2.83, 45.6], [-3.77, -1.36, 45.51], [-8.76, -0.88, 44.94], [-2.88, -2.99, 44.27], [-9.65, -3.96, 43.18], [-1.98, -0.08, 43.18], [-5.9, -2.05, 43.11], [-2.83, -2.95, 41.99], [-6.87, -4.91, 41.73], [-1.14, -2.03, 40.88], [-8.56, -5.82, 40.62], [-1.8, -4.93, 39.5], [-7.71, -2.95, 39.43], [-3.99, -1.11, 39.43], [-8.66, -5.79, 38.3], [-4.63, -4.11, 38.05], [-9.54, -4.1, 37.16], [-3.75, -5.79, 36.91], [-8.9, -1.11, 35.78], [-2.8, -2.96, 35.78], [-6.72, -4.93, 35.71], [-3.65, -5.83, 34.59], [-6.05, -2.03, 34.33], [-1.96, -4.91, 33.48], [-7.74, -2.95, 33.22], [-0.96, -2.0, 31.96], [-6.72, -0.14, 31.97], [-4.8, -3.95, 32.0], [-7.72, -2.97, 31.03], [-3.87, -0.94, 30.3], [-8.43, -1.4, 29.65], [-3.07, -2.84, 29.62], [-8.3, -4.52, 28.59], [-1.3, -0.56, 28.05], [-5.66, -1.44, 27.25], [-3.01, -2.95, 27.42], [-10.89, -3.99, 27.08], [-8.04, -9.46, 49.01], [-9.81, -9.01, 47.92], [-2.6, -8.22, 46.73], [-8.13, -6.43, 47.65], [-6.77, -9.9, 46.37], [-9.51, -8.59, 45.6], [-5.4, -7.12, 45.51], [-10.39, -6.64, 44.94], [-4.52, -8.75, 44.27], [-11.28, -9.72, 43.18], [-3.62, -5.83, 43.18], [-7.54, -7.81, 43.11], [-4.47, -8.7, 41.99], [-8.5, -10.67, 41.73], [-2.78, -7.79, 40.88], [-6.92, -0.07, 40.62], [-3.44, -10.69, 39.5], [-9.35, -8.71, 39.43], [-5.63, -6.87, 39.43], [-7.02, -0.03, 38.3], [-6.27, -9.86, 38.05], [-11.18, -9.86, 37.16], [-2.11, -0.03, 36.91], [-10.54, -6.87, 35.78], [-4.43, -8.71, 35.78], [-8.36, -10.69, 35.71], [-2.02, -0.07, 34.59], [-7.69, -7.79, 34.33], [-3.59, -10.67, 33.48], [-9.38, -8.7, 33.22], [-2.61, -7.82, 32.07], [-8.6, -5.85, 32.14], [-6.42, -9.66, 31.89], [-9.42, -8.74, 30.95], [-5.74, -6.66, 30.3], [-10.1, -7.06, 29.72], [-4.68, -8.49, 29.57], [-11.2, -9.88, 28.56], [-3.14, -5.86, 28.64], [-7.26, -7.59, 27.01], [-4.38, -8.85, 27.43], [-2.54, -8.0, 26.57]], "relaxed_positions_A": [[-7.37, -3.68, 6.99], [-9.01, -2.12, 7.2], [-7.37, -7.63, 7.49], [-9.01, -9.46, 7.72], [-9.01, -6.11, 8.45], [-7.37, -4.55, 8.85], [-7.37, -0.88, 8.78], [-7.37, -10.27, 8.97], [-9.01, -3.3, 9.58], [-7.37, -8.28, 9.95], [-9.01, -1.3, 10.34], [-9.01, -10.69, 10.46], [-9.01, -6.99, 10.49], [-7.37, -5.53, 10.84], [-7.37, -1.89, 11.71], [-9.01, -4.0, 12.07], [-7.37, -9.76, 12.18], [-9.01, -7.68, 12.55], [-9.01, -11.28, 13.39], [-7.37, -1.22, 13.78], [-7.37, -4.9, 13.79], [-7.37, -7.04, 13.89], [-9.01, -2.5, 14.36], [-7.37, -9.01, 14.8], [-9.01, -4.48, 15.27], [-9.01, -6.62, 15.38], [-9.01, -10.29, 15.38], [-7.37, -0.24, 15.78], [-7.37, -3.83, 16.61], [-9.01, -1.76, 16.98], [-7.37, -7.52, 17.1], [-9.01, -9.59, 17.46], [-9.01, -6.0, 18.3], [-7.37, -4.53, 18.7], [-7.37, -0.86, 18.7], [-7.37, -10.24, 18.81], [-9.01, -3.25, 19.28], [-7.37, -8.26, 19.72], [-9.01, -1.28, 20.18], [-9.01, -10.66, 20.29], [-9.01, -6.98, 20.29], [-7.36, -5.51, 20.68], [-7.35, -1.98, 21.48], [-9.02, -4.02, 21.86], [-7.36, -9.75, 21.99], [-8.98, -7.65, 22.36], [-9.02, -11.33, 23.21], [-7.36, -1.31, 23.5], [-7.37, -4.83, 23.59], [-7.4, -6.98, 23.7], [-9.01, -2.54, 23.99], [-7.37, -8.97, 24.7], [-8.98, -4.37, 25.1], [-8.96, -6.57, 25.23], [-9.0, -10.25, 25.04], [-10.48, -11.07, 26.32], [-4.09, -3.68, 6.99], [-5.73, -2.12, 7.2], [-4.09, -7.63, 7.49], [-5.73, -9.46, 7.72], [-5.73, -6.11, 8.45], [-4.09, -4.55, 8.85], [-4.09, -0.88, 8.78], [-4.09, -10.27, 8.97], [-5.73, -3.3, 9.58], [-4.09, -8.28, 9.95], [-5.73, -1.3, 10.34], [-5.73, -10.69, 10.46], [-5.73, -6.99, 10.49], [-4.09, -5.53, 10.84], [-4.09, -1.89, 11.71], [-5.73, -4.0, 12.07], [-4.09, -9.76, 12.18], [-5.73, -7.68, 12.55], [-5.73, -11.28, 13.39], [-4.09, -1.22, 13.78], [-4.09, -4.9, 13.79], [-4.09, -7.04, 13.89], [-5.73, -2.5, 14.36], [-4.09, -9.01, 14.8], [-5.73, -4.48, 15.27], [-5.73, -6.62, 15.38], [-5.73, -10.29, 15.38], [-4.09, -0.24, 15.78], [-4.09, -3.83, 16.61], [-5.73, -1.76, 16.98], [-4.09, -7.52, 17.1], [-5.73, -9.59, 17.46], [-5.73, -6.0, 18.3], [-4.09, -4.53, 18.7], [-4.09, -0.86, 18.7], [-4.09, -10.24, 18.81], [-5.73, -3.25, 19.28], [-4.09, -8.26, 19.72], [-5.73, -1.28, 20.18], [-5.73, -10.66, 20.29], [-5.73, -6.98, 20.29], [-4.1, -5.51, 20.7], [-4.12, -1.92, 21.54], [-5.71, -4.02, 21.94], [-4.09, -9.77, 21.96], [-5.78, -7.66, 22.35], [-5.77, -11.31, 23.23], [-4.08, -1.23, 23.69], [-4.1, -4.91, 23.81], [-4.2, -7.08, 23.8], [-5.76, -2.41, 24.34], [-4.13, -9.13, 24.27], [-5.9, -4.48, 25.3], [-5.83, -6.65, 25.17], [-5.69, -10.27, 25.14], [-4.11, -0.03, 25.72], [-10.64, -3.68, 6.99], [-2.46, -2.12, 7.2], [-10.64, -7.63, 7.49], [-12.28, -9.46, 7.72], [-2.46, -6.11, 8.45], [-10.64, -4.55, 8.85], [-0.82, -0.88, 8.78], [-10.64, -10.27, 8.97], [-2.46, -3.3, 9.58], [-10.64, -8.28, 9.95], [-2.46, -1.3, 10.34], [-12.28, -10.69, 10.46], [-2.46, -6.99, 10.49], [-10.64, -5.53, 10.84], [-0.82, -1.89, 11.71], [-2.46, -4.0, 12.07], [-10.64, -9.76, 12.18], [-2.46, -7.68, 12.55], [-12.28, -11.28, 13.39], [-0.82, -1.22, 13.78], [-10.64, -4.9, 13.79], [-10.64, -7.04, 13.89], [-2.46, -2.5, 14.36], [-10.64, -9.01, 14.8], [-2.46, -4.48, 15.27], [-2.46, -6.62, 15.38], [-12.28, -10.29, 15.38], [-0.82, -0.24, 15.78], [-10.64, -3.83, 16.61], [-2.46, -1.76, 16.98], [-10.64, -7.52, 17.1], [-12.28, -9.59, 17.46], [-2.46, -6.0, 18.3], [-10.64, -4.53, 18.7], [-0.82, -0.86, 18.7], [-10.64, -10.24, 18.81], [-2.46, -3.25, 19.28], [-10.64, -8.26, 19.72], [-2.46, -1.28, 20.18], [-12.28, -10.66, 20.29], [-2.46, -6.98, 20.29], [-10.64, -5.51, 20.67], [-0.81, -1.87, 21.53], [-2.46, -4.01, 21.86], [-10.65, -9.71, 21.95], [-2.46, -7.56, 22.43], [-12.17, -11.33, 23.28], [-0.81, -1.22, 23.68], [-10.68, -4.96, 23.67], [-10.59, -7.06, 23.82], [-2.46, -2.54, 23.99], [-10.58, -9.08, 24.31], [-2.45, -4.39, 25.02], [-2.63, -6.85, 25.41], [-12.25, -10.2, 25.15], [-0.76, -0.12, 25.58], [-6.44, -3.71, 49.05], [-8.21, -3.26, 47.97], [-0.99, -2.47, 46.77], [-6.52, -0.67, 47.7], [-5.17, -4.15, 46.41], [-7.91, -2.84, 45.65], [-3.8, -1.37, 45.55], [-8.79, -0.89, 44.99], [-2.92, -2.99, 44.31], [-9.68, -3.96, 43.23], [-2.01, -0.08, 43.23], [-5.93, -2.06, 43.16], [-2.87, -2.95, 42.03], [-6.9, -4.92, 41.78], [-1.17, -2.03, 40.92], [-8.59, -5.83, 40.67], [-1.83, -4.93, 39.54], [-7.74, -2.96, 39.48], [-4.02, -1.12, 39.47], [-8.69, -5.8, 38.34], [-4.66, -4.11, 38.1], [-9.57, -4.11, 37.2], [-3.78, -5.8, 36.96], [-8.93, -1.11, 35.83], [-2.83, -2.96, 35.83], [-6.75, -4.94, 35.76], [-3.68, -5.83, 34.63], [-6.08, -2.04, 34.38], [-1.99, -4.91, 33.52], [-7.77, -2.95, 33.27], [-0.96, -1.97, 31.96], [-6.67, -0.18, 31.96], [-4.82, -3.97, 32.06], [-7.73, -2.98, 31.06], [-3.82, -0.86, 30.32], [-8.48, -1.4, 29.68], [-3.19, -2.82, 29.64], [-8.34, -4.55, 28.61], [-1.35, -0.64, 27.99], [-5.72, -1.46, 27.24], [-3.1, -3.05, 27.47], [-10.94, -3.98, 27.09], [-8.07, -9.46, 49.05], [-9.84, -9.02, 47.97], [-2.63, -8.23, 46.77], [-8.16, -6.43, 47.7], [-6.8, -9.91, 46.41], [-9.54, -8.6, 45.65], [-5.43, -7.13, 45.55], [-10.42, -6.65, 44.99], [-4.55, -8.75, 44.31], [-11.31, -9.72, 43.23], [-3.65, -5.84, 43.23], [-7.57, -7.82, 43.16], [-4.5, -8.71, 42.03], [-8.54, -10.68, 41.78], [-2.81, -7.79, 40.92], [-6.95, -0.07, 40.67], [-3.47, -10.69, 39.54], [-9.38, -8.72, 39.48], [-5.66, -6.88, 39.47], [-7.06, -0.04, 38.34], [-6.3, -9.87, 38.1], [-11.21, -9.86, 37.2], [-2.14, -0.04, 36.96], [-10.57, -6.87, 35.83], [-4.47, -8.72, 35.83], [-8.39, -10.7, 35.76], [-2.05, -0.07, 34.63], [-7.72, -7.8, 34.38], [-3.63, -10.67, 33.52], [-9.41, -8.71, 33.27], [-2.58, -7.83, 32.12], [-8.63, -5.86, 32.17], [-6.41, -9.61, 31.92], [-9.44, -8.78, 30.98], [-5.79, -6.65, 30.27], [-10.1, -7.1, 29.73], [-4.67, -8.47, 29.57], [-11.23, -9.88, 28.59], [-3.12, -5.89, 28.71], [-7.28, -7.62, 27.05], [-4.41, -8.88, 27.43], [-2.56, -8.01, 26.58]], "largest_force_eV_per_A": 0.018}, "notes_on_the_results": {"warnings": ["The slab of Ba₃P₄ carries a field, by which its levels are put 0.19 eV higher at the interface than in its middle. The values are less sure for that.", "Alone, the slab of Ba₃P₄ has states deep in its gap, as a face that isn't fully reconstructed does. Its bare levels, the dipole and the work may therefore be far from a real surface's, and so may the line-up where the crystals hardly bond.", "The joined cell has rearranged, moving an atom of P in Ba₃P₄ by 2.2 Å, and another search could end elsewhere.", "Alone, the slab of Ba₃P₄ has rearranged, moving an atom of P by 1.8 Å. Its bare levels are that slab's, and the work is measured against it.", "Another arrangement ties with the reported one, so its values could have come first."], "why_null": "Values of bare_ionisation_energy_eV, bare_electron_affinity_eV, work_of_separation_J_per_m2, interface_dipole_eV and other_endings that aren't known to be sound are left out."}, "run_times": ["structure search with the learned potential PET-MAD and D3 (252 atoms): 617 s on 16 vCPUs (AMD EPYC).", "r²SCAN+rVV10 potentials and edges of a bulk crystal in our DFT code, 2 runs (14 to 28 atoms): 10 to 18 s each on 16 vCPUs (AMD EPYC, Intel Xeon).", "HSE06 band edges of a bulk crystal in our DFT code (28 atoms): 8 s on 60 vCPUs (AMD EPYC).", "HSE06 band edges of a bulk crystal in our DFT code (14 atoms): 19 s on 16 vCPUs (AMD EPYC).", "r²SCAN+rVV10 relaxation of a slab in our DFT code, 5 runs (84 to 252 atoms): 118 to 2,341 s each on 16 vCPUs (Intel Xeon).", "r²SCAN+rVV10 single point of a slab in our DFT code, 5 runs (84 to 252 atoms): 76 to 684 s each on 16 vCPUs (Intel Xeon).", "structure search with the learned potential PET-MAD and D3 (252 atoms): 726 s on 16 vCPUs (AMD EPYC).", "r²SCAN+rVV10 single point of a slab in our DFT code, 4 runs (168 to 252 atoms): 131 to 922 s each on 16 vCPUs (Intel Xeon).", "r²SCAN+rVV10 single point of a slab in our DFT code (84 atoms): 53 s on 8 vCPUs (AMD EPYC).", "potentials and band edges of a bulk crystal in our DFT code, in r²SCAN+rVV10, 2 runs (14 to 28 atoms): 18 to 33 s each on 16 vCPUs (Intel Xeon).", "r²SCAN+rVV10 relaxation of a slab in our DFT code (252 atoms): 2,684 s on 32 vCPUs (Intel Xeon).", "r²SCAN+rVV10 relaxation of a slab in our DFT code (168 atoms): 129 s on 16 vCPUs (AMD EPYC).", "energies of bare slabs, with their faces cut and relaxed, in the learned potential PET-MAD with D3 (168 atoms): 46 s on 4 vCPUs (AMD EPYC).", "HSE06 band edges of SrIn₂O₄, at listed points and over the zone, in our DFT code (28 atoms): 27 s on 16 vCPUs (AMD EPYC).", "HSE06 band edges of Ba₃P₄, at listed points and over the zone, in our DFT code (14 atoms): 31 s on 16 vCPUs (AMD EPYC)."]}